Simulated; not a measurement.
{"material": "P3₂21 SiO₂(10-10) on C2/c Nb₂O₅(100)", "family": "junctions of semiconductors and insulators", "design": {"substrate": "Nb2O5", "film": "SiO2", "fit": 1}, "method": "One abrupt interface between two stoichiometric slabs in vacuum, at 0 K, with the film strained to the substrate. Indices are on the axes of each space group's standard setting. Each crystal was relaxed beforehand in r²SCAN+rVV10 in VASP. The learned potential PET-MAD ranked its faces and endings, and with D3 chose the arrangement, and but for magnetic metals and some other magnets set the film's thinning and inner displacements and each slab's far face, which DFT holds as they are. r²SCAN+rVV10 in our DFT code (PAW, 480 eV, dipole correction) relaxed up to 6 Å on each side of the interface, and the same atoms of each slab alone, for up to three pairs of endings. The values are those of the pair with the highest work of separation less the cost of its two cuts, which is the potential's less what the bare slabs gain in DFT. That pair's bare film is then compared, by its shape, with a table, made once beforehand, of the substrates that this library's calculations relaxed for the same cut of its face. Here the most like of them lies clearly above the lowest in a cell that tiles this one, of those with no more paired anions. So the film is also started from that lowest slab, strained to fit, and relaxed and run in the same way as the search's. It ends 0.96 J/m² lower, so the work of separation, the film's bare levels and the dipole are that film's. The field that carries the film's band edges to the interface in the joined cell is still fitted with the search's own film. Band edges are those of the unstrained bulk crystals in HSE06, plus any spin–orbit shift, lined up by the atoms' potentials in each slab's middle, and followed to the interface along any field there. The spin–orbit shifts of Nb₂O₅ are from r²SCAN in VASP.", "check_against_measurements": {"summary": "The valence offsets were compared with published measurements on 103 pairs, whatever face was measured, and the conduction offsets on 40, many of them derived from measured gaps. They were 0.91 and 0.93 eV off (root mean square). Half of the valence offsets were within 0.38 eV, but 19 missed by over 1 eV, and the worst by 3.9 eV. Sorted afterwards, those with a face that is said to be made neutral by a partly filled plane, or with a warning of a field, did no better than predicting no change, and those with a gap of over 6 eV were about 1.2 eV off. The work and the dipole are unchecked. About a fifth of the library was added after this comparison: most of its magnets, ordered alloys and semimetals, every crystal of over 24 atoms, and those with Pr, Nd or a noble gas.", "properties": {"valence offset": {"bar": "missed, with a mean error in a change of 0.92 eV, against a bar of 0.35 and 1.76 for predicting no change", "least_change_taken_as_resolved": "0.95 eV"}, "conduction offset": {"bar": "missed, with a mean error in a change of 0.70 eV, against a bar of 0.35 and 1.42 for predicting no change", "least_change_taken_as_resolved": "0.95 eV"}}}, "known_limit": "Our DFT code often warns that a k-mesh, which is shifted off Γ, lacks the crystal's symmetry. For 107 bulk crystals with that warning, the HSE06 gaps were within 0.1 eV of VASP's. Its effect on the slabs is untested.", "warnings": ["Nothing tests how far the two crystals would react in time, or whether this interface could be grown. Other faces, endings or oxygen contents can give very different values."], "caution": "Some of these results are doubtful; see the notes after them.", "substrate": {"formula": "Nb2O5", "space_group": "C2/c", "lattice_lengths_A": [12.77, 4.868, 5.545], "face": "(100)", "cells_in_the_ending": 1, "outer_planes_before_relaxing": "O₂, Nb₂ at 0.8 Å, O₂ at 1.2 Å, O₂ at 2.5 Å", "on_the_relaxed_bare_face": "each element's outermost atom lies at a depth of 0.0 Å for O and 0.8 Å for Nb", "hse06_gap_eV": 4.1, "r2scan_rvv10_gap_without_spin_orbit_coupling_eV": 3.09, "spin_orbit_coupling_included": true, "bare_ionisation_energy_eV": 8.83, "bare_electron_affinity_eV": 4.73}, "film": {"formula": "SiO2", "space_group": "P3_221", "lattice_lengths_A": [4.874, 4.874, 5.383], "face": "(10-10)", "cells_in_the_ending": 1, "outer_planes_before_relaxing": "O, SiO at 0.7 Å, SiO at 1.2 Å, O at 1.9 Å", "on_the_relaxed_bare_face": "each element's outermost atom lies at a depth of 0.0 Å for O and 1.2 Å for Si", "note": "The lattice lengths are the unstrained crystal's, and the bare levels the strained film's.", "hse06_gap_eV": 7.86, "r2scan_rvv10_gap_without_spin_orbit_coupling_eV": 6.59, "spin_orbit_coupling_included": false, "bare_ionisation_energy_eV": null, "bare_electron_affinity_eV": null}, "fit": "1 cell of SiO₂(10-10) on 1 of Nb₂O₅(100), with [1-210] along [010], in 27.0 Å² and 87 atoms; the film is strained by +3.0% and −0.1% in the plane and −0.8% along its normal", "values": {"valence_offset_eV": -1.08, "conduction_offset_eV": 2.69, "work_of_separation_J_per_m2": 2.51, "shortest_distance_across_A": 1.63, "interface_dipole_eV": null, "alignment": "straddling (type I), with the lower conduction edge in Nb₂O₅ and the higher valence edge in Nb₂O₅"}, "standard_errors": {}, "definitions": {"valence_offset_eV": "The film's valence edge less the substrate's.", "conduction_offset_eV": "The film's conduction edge less the substrate's.", "work_of_separation_J_per_m2": "The energy to part the interface into two relaxed slabs, with the film still strained.", "shortest_distance_across_A": "The shortest distance between an atom of the substrate and one of the film.", "interface_dipole_eV": "How far joining raises the film's levels against the substrate's, from where a common vacuum level puts them."}, "search": ["the learned potential PET-MAD, with D3's dispersion, relaxed 32 placings of 2 pairs of endings, and has a work of separation of 3.34 J/m² for this one, against its own bare slabs", "Nb₂O₅ ends, before relaxing and in one cell of its face, in O₂, Nb₂ at 0.8 Å, O₂ at 1.2 Å, O₂ at 2.5 Å", "SiO₂ ends, before relaxing and in one cell of its face, in O, SiO at 0.7 Å, SiO at 1.2 Å, O at 1.9 Å", "SiO₂ is chiral, and the search may have laid it in either hand"], "other_endings": ["with SiO₂ ending in O, Si at 0.6 Å, O at 1.1 Å, O at 1.7 Å, the search's own cells rank 0.66 J/m² behind in the same DFT, and that pair was taken no further"], "bonding": "shortest distance across 1.63 Å (Si–O, the film's atom first); contacts within 1.17 times their covalent radii and 0.7 Å of both atoms' shortest: Si–O 3.7 per nm² at 1.63 Å, O–Nb 7.4 per nm² at 1.96–2.54 Å", "structure": {"cell_A": [[4.868, 0.0, 0.0], [0.0, 5.545, 0.0], [0.0, 0.0, 53.76]], "symbols": "O O Nb Nb O O O O O O Nb Nb O O O O Nb Nb O O O O O O Nb Nb O O O O Nb Nb O O O O O O Nb Nb O O O Si O O O Si Si O O O Si O O O Si Si O O O Si O O O Si Si O O O Si O O O Si Si O O O Si O O O Si Si O O", "substrate_atoms": 42, "positions_from_the_learned_potential_A": [[0.14, 5.12, 7.36], [4.73, 2.35, 7.36], [1.08, 3.54, 8.16], [3.78, 0.77, 8.16], [2.33, 2.12, 8.14], [2.54, 4.9, 8.14], [4.35, 0.87, 9.95], [0.51, 3.64, 9.95], [2.71, 2.78, 11.28], [2.15, 0.01, 11.28], [3.68, 1.32, 11.69], [1.18, 4.09, 11.69], [4.52, 4.97, 12.49], [0.35, 2.2, 12.49], [2.79, 1.14, 13.58], [2.08, 3.91, 13.58], [3.61, 4.81, 14.4], [1.26, 2.03, 14.4], [4.59, 3.34, 14.78], [0.28, 0.57, 14.78], [1.95, 2.5, 16.12], [2.92, 5.27, 16.12], [0.28, 4.43, 17.46], [4.59, 1.66, 17.46], [1.26, 2.97, 17.84], [3.61, 0.19, 17.84], [2.08, 1.09, 18.66], [2.79, 3.86, 18.66], [0.35, 2.79, 19.75], [4.52, 0.03, 19.75], [1.16, 0.92, 20.64], [3.67, 3.69, 20.5], [2.16, 5.0, 20.96], [2.72, 2.23, 20.95], [4.41, 4.19, 22.24], [0.56, 1.31, 22.37], [2.59, 0.28, 23.93], [2.15, 3.17, 23.64], [3.66, 4.25, 23.91], [1.22, 1.63, 24.23], [4.54, 2.7, 24.65], [0.12, 5.43, 25.12], [2.55, 0.11, 46.4], [3.27, 1.01, 45.42], [2.84, 2.51, 45.03], [4.5, 0.58, 44.47], [0.83, 3.81, 43.88], [2.27, 3.14, 43.65], [4.69, 4.96, 43.36], [3.25, 4.28, 43.07], [2.19, 1.9, 42.6], [0.34, 0.1, 42.0], [1.27, 1.29, 41.42], [0.36, 2.5, 40.85], [2.21, 0.65, 40.28], [3.24, 3.8, 39.7], [4.7, 3.15, 39.47], [2.26, 4.99, 39.2], [0.81, 4.34, 38.97], [4.65, 1.95, 38.38], [2.79, 0.1, 37.82], [3.71, 1.3, 37.24], [2.79, 2.49, 36.66], [4.65, 0.65, 36.09], [0.81, 3.8, 35.52], [2.26, 3.15, 35.28], [4.7, 4.99, 35.01], [3.24, 4.34, 34.78], [2.21, 1.95, 34.2], [0.36, 0.1, 33.63], [1.28, 1.3, 33.05], [0.36, 2.49, 32.48], [2.21, 0.65, 31.91], [3.24, 3.8, 31.33], [4.7, 3.15, 31.1], [2.26, 4.99, 30.82], [0.81, 4.34, 30.6], [4.64, 1.95, 30.0], [2.78, 0.11, 29.45], [3.64, 1.36, 28.88], [2.68, 2.6, 28.45], [4.46, 0.79, 27.61], [0.74, 4.0, 27.35], [2.11, 3.18, 27.05], [4.59, 5.04, 26.66], [3.15, 4.29, 26.41], [1.9, 1.96, 26.04]], "relaxed_positions_A": [[0.14, 5.12, 7.36], [4.73, 2.35, 7.36], [1.08, 3.54, 8.16], [3.78, 0.77, 8.16], [2.33, 2.12, 8.14], [2.54, 4.9, 8.14], [4.35, 0.87, 9.95], [0.51, 3.64, 9.95], [2.71, 2.78, 11.28], [2.15, 0.01, 11.28], [3.68, 1.32, 11.69], [1.18, 4.09, 11.69], [4.52, 4.97, 12.49], [0.35, 2.2, 12.49], [2.79, 1.14, 13.58], [2.08, 3.91, 13.58], [3.61, 4.81, 14.4], [1.26, 2.03, 14.4], [4.59, 3.34, 14.78], [0.28, 0.57, 14.78], [1.95, 2.5, 16.12], [2.92, 5.27, 16.12], [0.28, 4.43, 17.46], [4.59, 1.66, 17.46], [1.26, 2.97, 17.84], [3.61, 0.19, 17.84], [2.08, 1.09, 18.66], [2.79, 3.86, 18.66], [0.35, 2.79, 19.76], [4.52, 0.03, 19.75], [1.16, 0.92, 20.64], [3.67, 3.69, 20.51], [2.16, 5.0, 20.96], [2.71, 2.23, 20.95], [4.42, 4.2, 22.23], [0.55, 1.3, 22.38], [2.6, 0.31, 23.9], [2.14, 3.17, 23.65], [3.61, 4.3, 23.9], [1.15, 1.65, 24.25], [4.54, 2.71, 24.67], [0.13, 5.43, 25.12], [2.56, 0.12, 46.39], [3.27, 1.01, 45.41], [2.85, 2.51, 45.02], [4.51, 0.59, 44.46], [0.83, 3.81, 43.87], [2.28, 3.14, 43.64], [4.69, 4.96, 43.35], [3.26, 4.28, 43.06], [2.19, 1.9, 42.59], [0.35, 0.1, 41.99], [1.28, 1.29, 41.41], [0.37, 2.5, 40.84], [2.22, 0.65, 40.27], [3.25, 3.8, 39.69], [4.7, 3.15, 39.46], [2.27, 4.99, 39.19], [0.81, 4.34, 38.95], [4.65, 1.95, 38.37], [2.8, 0.1, 37.81], [3.72, 1.3, 37.23], [2.8, 2.49, 36.65], [4.65, 0.65, 36.08], [0.81, 3.8, 35.5], [2.27, 3.15, 35.27], [4.7, 4.99, 35.0], [3.25, 4.34, 34.77], [2.22, 1.95, 34.19], [0.36, 0.1, 33.62], [1.29, 1.3, 33.04], [0.36, 2.49, 32.46], [2.22, 0.65, 31.9], [3.25, 3.8, 31.32], [4.7, 3.15, 31.09], [2.27, 4.99, 30.81], [0.81, 4.34, 30.59], [4.65, 1.95, 29.99], [2.78, 0.11, 29.43], [3.64, 1.36, 28.87], [2.69, 2.6, 28.44], [4.46, 0.79, 27.6], [0.74, 3.99, 27.34], [2.11, 3.17, 27.04], [4.6, 5.04, 26.65], [3.15, 4.29, 26.4], [1.92, 1.95, 26.03]], "largest_force_eV_per_A": 0.046}, "notes_on_the_results": {"warnings": ["Alone, the slab of SiO₂ has rearranged, moving an atom of O by 2.1 Å. Its bare levels are that slab's, and the work is measured against it.", "The joined cell is the search's own, and wasn't started again from the lower bare film, so it may not be the lowest. A lower one would have a higher work, and could have another line-up and dipole.", "The comparison with measurements had each search's own bare slabs and joined cell, so it doesn't test a work that is found this way."], "why_null": "Values of bare_ionisation_energy_eV, bare_electron_affinity_eV and interface_dipole_eV that aren't known to be sound are left out."}, "run_times": ["structure search with the learned potential PET-MAD and D3 (87 atoms): 365 s on 16 vCPUs (AMD EPYC).", "r²SCAN+rVV10 potentials and edges of a bulk crystal in our DFT code, 2 runs (9 to 14 atoms): 8 s each on 16 vCPUs (AMD EPYC, Intel Xeon).", "HSE06 band edges of a bulk crystal in our DFT code, 2 runs (9 to 14 atoms): 16 to 19 s each on 16 vCPUs (AMD EPYC, Intel Xeon).", "r²SCAN+rVV10 relaxation of a slab in our DFT code, 5 runs (42 to 87 atoms): 48 to 111 s each on 16 vCPUs (AMD EPYC).", "r²SCAN+rVV10 single point of a slab in our DFT code, 5 runs (42 to 87 atoms): 17 to 58 s each on 16 vCPUs (AMD EPYC).", "r²SCAN+rVV10 relaxation of the film that starts from the table's slab in our DFT code (45 atoms): 131 s on 16 vCPUs (Intel Xeon).", "r²SCAN+rVV10 single point of the film that starts from the table's slab in our DFT code (45 atoms): 23 s on 16 vCPUs (Intel Xeon).", "HSE06 band edges of Nb₂O₅, at listed points and over the zone, in our DFT code (14 atoms): 18 s on 16 vCPUs (AMD EPYC).", "HSE06 band edges of SiO₂, at listed points and over the zone, in our DFT code (9 atoms): 8 s on 16 vCPUs (AMD EPYC)."]}